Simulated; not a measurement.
{"material": "Pm-3m LaPb₃(111) on P6₃mc InN(0001)A", "family": "metals on semiconductors and insulators", "design": {"substrate": "InN", "film": "LaPb3", "fit": 1}, "method": "One abrupt interface between two stoichiometric slabs in vacuum, at 0 K, with the film strained to the substrate. Indices are on the axes of each space group's standard setting. Each crystal was relaxed beforehand in r²SCAN+rVV10 in VASP. The learned potential PET-MAD ranked its faces and endings, and with D3 chose the arrangement, and but for magnetic metals and some other magnets set the film's thinning and inner displacements and each slab's far face, which DFT holds as they are. r²SCAN+rVV10 in our DFT code (PAW, 480 eV, dipole correction) relaxed up to 6 Å on each side of the interface, and the same atoms of each slab alone, for up to three pairs of endings. The values are those of the pair with the highest work of separation less the cost of its two cuts, which is the potential's less what the bare slabs gain in DFT. Band edges are those of the unstrained bulk crystals in HSE06, plus any spin–orbit shift from r²SCAN in VASP, lined up by the atoms' potentials in each slab's middle, and followed to the interface along any field there.", "check_against_measurements": {"summary": "The barriers were compared with published measurements on 249 pairs, whatever face was measured and with a pair's two barriers related by its measured gap, and were 0.45 eV off for electrons and 0.53 for holes (root mean square), with the largest misses on wide gaps. Their differences between two substrates under one metal beat predicting none, though for electrons only narrowly without the gaps of over 5 eV, but those between two metals on one substrate didn't: they were 0.44 eV off against 0.38, though 70% of those measured at 0.2 eV or more had the right sign. The works were compared with those of 62 pairs, mostly from liquid drops on ceramics or glass and then raised by 28% (the median by which the solid metals' calculated surface energies exceed their liquids' measured surface tensions), and were 0.76 J/m² too high on average, most of all on nitrides, SiC and diamond, and their differences were worse than predicting none (1.04 against 0.54 J/m²). The dipole is unchecked. Where two metals' barriers were calculated to differ by 0.65 eV or more, the measured difference was typically a third of that, so a ranking of metals is the calculation's, and may not hold in real contacts. The 25 electron barriers that were calculated at 0.6 eV or less, with 1.5 eV or more for holes, were 0.5 eV too low on average. About a fifth of the library was added after this comparison: most of its magnets, ordered alloys and semimetals, every crystal of over 24 atoms, and those with Pr, Nd or a noble gas. Eleven electron barriers with those metals, seven of them Cr's, were then 0.77 eV off, or 0.43 without Cr on BN, which was 2.2 eV too low. Three more were stopped unfinished.", "properties": {"electron barrier": {"bar": "missed, with an error in a change of substrate of 0.63 eV, against a bar of 0.40 and 1.31 for predicting no change", "least_change_taken_as_resolved": "0.65 eV"}, "hole barrier": {"bar": "missed, with an error in a change of substrate of 0.80 eV, against a bar of 0.40 and 1.71 for predicting no change", "least_change_taken_as_resolved": "0.8 eV"}}, "failed": {"a barrier's change between two metals on one substrate": "an error of 0.44 eV, against a bar of 0.40 and 0.38 for predicting no change", "work of separation": "an error in a change of 1.04 J/m², against a bar of 0.45 and 0.54 for predicting no change"}}, "known_limit": "Against measurements of liquid metals on crystals with a gap, this method's works of separation did worse than predicting no change. They are those of ideal, clean faces, and can be many times the measured ones, above all on diamond, SiC and nitrides.", "warnings": ["Nothing tests how far the two crystals would react in time, or whether this interface could be grown. Other faces, endings or oxygen contents can give very different values."], "caution": "Some of these results are doubtful; see the notes after them.", "substrate": {"formula": "InN", "space_group": "P6_3mc", "lattice_lengths_A": [3.54, 3.54, 5.723], "face": "(0001)A", "cells_in_the_ending": 4, "outer_planes_before_relaxing": "In₃, N₄ at 0.7 Å, In₄ at 2.9 Å", "on_the_relaxed_bare_face": "each element's outermost atom lies at a depth of 0.0 Å for In and 0.3 Å for N", "hse06_gap_eV": 0.68, "r2scan_rvv10_gap_without_spin_orbit_coupling_eV": 0.04, "spin_orbit_coupling_included": true, "bare_ionisation_energy_eV": 4.46, "bare_electron_affinity_eV": 3.78}, "film": {"formula": "LaPb3", "space_group": "Pm-3m", "lattice_lengths_A": [4.921, 4.921, 4.921], "face": "(111)", "cells_in_the_ending": 1, "outer_planes_before_relaxing": "LaPb₃, LaPb₃ at 2.8 Å", "on_the_relaxed_bare_face": "each element's outermost atom lies at a depth of 0.0 Å for Pb and 0.3 Å for La", "note": "The lattice lengths are the unstrained crystal's, and the bare levels the strained film's.", "bare_work_function_eV": 3.71}, "fit": "1 cell of LaPb₃(111) on 4 of InN(0001)A, with [1-10] along [11-20], in 43.4 Å² and 84 atoms; the film is strained by +1.8% and +1.8% in the plane and −1.3% along its normal", "values": {"electron_barrier_eV": -0.45, "hole_barrier_eV": 1.13, "work_of_separation_J_per_m2": 2.72, "shortest_distance_across_A": 2.34, "interface_dipole_eV": 0.38}, "standard_errors": {"electron_barrier_eV": 0.45, "hole_barrier_eV": 0.45, "interface_dipole_eV": 0.45}, "definitions": {"electron_barrier_eV": "The substrate's conduction edge less the Fermi level.", "hole_barrier_eV": "The Fermi level less the substrate's valence edge.", "work_of_separation_J_per_m2": "The energy to part the interface into two relaxed slabs, with the film still strained.", "shortest_distance_across_A": "The shortest distance between an atom of the substrate and one of the film.", "interface_dipole_eV": "How far joining raises the film's levels against the substrate's, from where a common vacuum level puts them.", "standard_errors": "Rough allowances for tied endings, a field in a slab, charge in r²SCAN's bands or a semimetal's gap on the k-mesh. They aren't statistical, and leave out the method's own error."}, "search": ["the learned potential PET-MAD, with D3's dispersion, relaxed 32 placings of 2 pairs of endings, and has a work of separation of 2.62 J/m² for this one", "InN(0001)A is made neutral by a partly filled outer plane, and ends, before relaxing and in 4 cells of its face, in In₃, N₄ at 0.7 Å, In₄ at 2.9 Å", "LaPb₃ ends, before relaxing and in one cell of its face, in LaPb₃, LaPb₃ at 2.8 Å"], "other_endings": ["in the same DFT with InN ending in N, In₄ at 2.2 Å, N₄ at 2.9 Å, which ranks 0.48 J/m² behind: electron barrier −0.62 eV, hole barrier 1.30 eV, dipole −0.88 eV and work of separation 1.95 J/m², with a bare ionisation energy of 5.90 eV for InN and La–N nearest across (its joined cell's furthest atom, of Pb, moved 0.38 Å; less sure, for charge in r²SCAN's own bands, a negative barrier, states deep in a bare slab's gap and a rearranged bare slab)"], "bonding": "shortest distance across 2.34 Å (La–N, the film's atom first); contacts within 1.17 times their covalent radii and 0.7 Å of both atoms' shortest: La–N 6.9 per nm² at 2.34 Å, Pb–In 6.9 per nm² at 2.97–2.98 Å", "structure": {"cell_A": [[7.081, 0.0, 0.0], [-3.54, 6.132, 0.0], [0.0, 0.0, 50.4]], "symbols": "In N N N N In In In In N N N N In In In In N N N N In In In In N N N N In In In In N N N N In In In In N N N N In In In In N N N N In In In In N N N N In In In La Pb Pb Pb La Pb Pb Pb La Pb Pb Pb La Pb Pb Pb La Pb Pb Pb", "substrate_atoms": 64, "positions_from_the_learned_potential_A": [[5.3, 1.02, 6.75], [5.31, 1.02, 8.94], [3.54, 4.08, 9.16], [1.77, 1.02, 9.16], [-0.0, 4.08, 9.15], [1.77, 5.09, 9.62], [3.53, 2.05, 9.62], [-1.77, 5.11, 9.56], [0.01, 2.05, 9.62], [1.77, 5.12, 11.82], [3.55, 2.04, 11.82], [-1.77, 5.11, 11.8], [-0.01, 2.04, 11.82], [5.31, 1.02, 12.47], [3.54, 4.09, 12.44], [1.77, 1.02, 12.44], [-0.0, 4.09, 12.44], [5.31, 1.02, 14.63], [3.54, 4.09, 14.63], [1.77, 1.02, 14.63], [-0.0, 4.09, 14.63], [1.77, 5.11, 15.32], [3.54, 2.04, 15.32], [-1.77, 5.11, 15.32], [-0.0, 2.04, 15.32], [1.77, 5.11, 17.49], [3.54, 2.04, 17.49], [-1.77, 5.11, 17.49], [-0.0, 2.04, 17.49], [5.31, 1.02, 18.18], [3.54, 4.09, 18.18], [1.77, 1.02, 18.18], [-0.0, 4.09, 18.18], [5.31, 1.02, 20.35], [3.54, 4.09, 20.35], [1.77, 1.02, 20.35], [-0.0, 4.09, 20.35], [1.77, 5.11, 21.04], [3.54, 2.04, 21.04], [-1.77, 5.11, 21.04], [-0.0, 2.04, 21.04], [1.77, 5.11, 23.21], [3.54, 2.04, 23.21], [-1.77, 5.11, 23.21], [-0.0, 2.04, 23.21], [5.31, 1.02, 23.91], [3.54, 4.09, 23.91], [1.77, 1.02, 23.91], [-0.0, 4.09, 23.91], [5.31, 1.02, 26.07], [3.53, 4.08, 26.09], [1.77, 1.03, 26.09], [0.01, 4.08, 26.09], [1.77, 5.13, 26.76], [3.55, 2.04, 26.76], [-1.77, 5.11, 26.7], [-0.01, 2.04, 26.76], [1.77, 5.16, 28.94], [3.58, 2.02, 28.94], [-1.77, 5.11, 28.87], [-0.04, 2.02, 28.94], [3.53, 4.08, 29.56], [1.77, 1.03, 29.56], [0.0, 4.09, 29.56], [-1.77, 5.1, 43.37], [0.04, 2.06, 43.65], [3.51, 2.06, 43.65], [1.77, 5.07, 43.65], [5.31, 1.02, 40.67], [3.47, 4.04, 40.82], [0.08, 4.04, 40.82], [1.78, 1.1, 40.82], [1.78, 3.06, 37.98], [0.01, 6.12, 37.98], [-3.53, 6.12, 37.98], [-1.76, 3.06, 37.98], [-1.77, 5.11, 35.25], [-0.08, 1.99, 35.09], [3.63, 1.99, 35.09], [1.78, 5.2, 35.1], [5.31, 1.02, 30.19], [3.63, 4.13, 32.5], [-0.06, 4.12, 32.51], [1.78, 0.92, 32.5]], "relaxed_positions_A": [[5.3, 1.02, 6.75], [5.31, 1.02, 8.94], [3.54, 4.08, 9.16], [1.77, 1.02, 9.16], [-0.0, 4.08, 9.15], [1.77, 5.09, 9.62], [3.53, 2.05, 9.62], [-1.77, 5.11, 9.56], [0.01, 2.05, 9.62], [1.77, 5.12, 11.82], [3.55, 2.04, 11.82], [-1.77, 5.11, 11.8], [-0.01, 2.04, 11.82], [5.31, 1.02, 12.47], [3.54, 4.09, 12.44], [1.77, 1.02, 12.44], [-0.0, 4.09, 12.44], [5.31, 1.02, 14.63], [3.54, 4.09, 14.63], [1.77, 1.02, 14.63], [0.0, 4.09, 14.63], [1.77, 5.11, 15.32], [3.54, 2.04, 15.32], [-1.77, 5.11, 15.32], [0.0, 2.04, 15.32], [1.77, 5.11, 17.49], [3.54, 2.04, 17.49], [-1.77, 5.11, 17.49], [0.0, 2.04, 17.49], [5.31, 1.02, 18.18], [3.54, 4.09, 18.18], [1.77, 1.02, 18.18], [0.0, 4.09, 18.18], [5.31, 1.02, 20.35], [3.54, 4.09, 20.35], [1.77, 1.02, 20.35], [0.0, 4.09, 20.35], [1.77, 5.11, 21.04], [3.54, 2.04, 21.04], [-1.77, 5.11, 21.04], [0.0, 2.04, 21.04], [1.77, 5.11, 23.21], [3.54, 2.04, 23.21], [-1.77, 5.11, 23.21], [0.0, 2.04, 23.21], [5.31, 1.02, 23.91], [3.54, 4.09, 23.91], [1.77, 1.02, 23.91], [0.0, 4.09, 23.91], [5.31, 1.02, 26.07], [3.53, 4.08, 26.08], [1.77, 1.03, 26.08], [0.01, 4.08, 26.08], [1.77, 5.12, 26.76], [3.55, 2.04, 26.76], [-1.77, 5.11, 26.72], [-0.01, 2.04, 26.76], [1.77, 5.14, 28.93], [3.56, 2.03, 28.94], [-1.77, 5.11, 28.89], [-0.03, 2.03, 28.93], [3.53, 4.09, 29.6], [1.77, 1.03, 29.6], [0.01, 4.08, 29.59], [-1.77, 5.11, 43.4], [0.04, 2.07, 43.68], [3.51, 2.06, 43.68], [1.77, 5.08, 43.68], [5.31, 1.02, 40.7], [3.47, 4.05, 40.85], [0.08, 4.04, 40.85], [1.78, 1.11, 40.85], [1.78, 3.06, 38.01], [0.01, 6.13, 38.01], [-3.53, 6.13, 38.01], [-1.76, 3.06, 38.01], [-1.76, 5.1, 35.28], [-0.12, 1.95, 35.12], [3.69, 1.96, 35.18], [1.79, 5.26, 35.12], [5.31, 1.02, 30.12], [3.48, 4.06, 32.56], [0.07, 4.05, 32.57], [1.77, 1.09, 32.56]], "largest_force_eV_per_A": 0.025}, "notes_on_the_results": {"warnings": ["Alone, the slab of InN has states deep in its gap, as a face that isn't fully reconstructed does. Its bare levels, the dipole and the work may therefore be far from a real surface's, and so may the line-up where the crystals hardly bond.", "r²SCAN all but closes InN's gap, so its edges are less sure.", "The Fermi level has reached r²SCAN's own conduction band, whose carriers hold it back, so the barriers are less sure. The edges are read just behind the relaxed atoms.", "A negative barrier's size isn't reliable, since the edges were corrected after the charge had settled, and the k-mesh misses the band's extremum. It means that there is little or no barrier, and that the other is about the gap.", "The joined cell has rearranged, moving an atom of La in LaPb₃ by 2.3 Å, and another search could end elsewhere."]}, "run_times": ["structure search with the learned potential PET-MAD and D3 (84 atoms): 211 s on 16 vCPUs (AMD EPYC).", "r²SCAN+rVV10 potentials and edges of a bulk crystal in our DFT code (4 atoms): 4 s on 16 vCPUs (AMD EPYC).", "HSE06 band edges of a bulk crystal in our DFT code (4 atoms): 6 s on 16 vCPUs (AMD EPYC).", "r²SCAN+rVV10 relaxation of a slab in our DFT code, 5 runs (20 to 84 atoms): 64 to 518 s each on 16 vCPUs (AMD EPYC).", "r²SCAN+rVV10 single point of a slab in our DFT code, 5 runs (20 to 84 atoms): 26 to 381 s each on 16 vCPUs (AMD EPYC)."]}